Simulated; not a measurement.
{"formula": "Mg4P6N12Se", "space_group": "I-43m", "property": "Bader charges", "method": {"name": "r²SCAN, with Bader's analysis of the density", "program": "our DFT code", "known_error": "In our tests on over 100 crystals, our DFT code's and VASP's mean charges of an element differed by 0.01 e in the median, and by about 0.3 e at most, in perchlorates, where our DFT code's match a calculation with all the electrons."}, "notes": ["A Bader charge is not an oxidation state: in a salt it's usually smaller, and in an alloy it also counts how the atoms share the space.", "Our own script averages the atoms' charges, and gives any maximum of the density on a bond between two like atoms of a non-metal or metalloid to those atoms.", "The remaining notes are on the crystal's structure and ground state.", "The gap in r²SCAN is typically 20 to 30% too narrow, by our tests."], "values": {"mean_charges_e": {"Mg": 1.72, "P": 3.66, "N": -2.27, "Se": -1.64}, "mean_basin_volumes_Å3": {"Mg": 5.6, "P": 3.4, "N": 16.8, "Se": 45.1}}, "structure": {"cell": {"a": 8.331}, "sites": [["Mg", "8c", 0.177, 0.177, 0.177], ["P", "12d", 0.25, 0.5, 0], ["N", "24g", 0.1436, 0.1436, 0.4202], ["Se", "2a", 0, 0, 0]], "relaxed_in": "r²SCAN", "starting_structure": "a guess, made by putting other elements into another crystal's structure, and relaxing or resizing it with learned potentials"}, "ground_state": {"method": "r²SCAN", "program": "our DFT code", "energy_above_hull_meV_per_atom": 0, "magnetic_order": "none"}, "run_times": {"this_property": ["Our DFT code, r²SCAN single point with Bader charges (23 atoms, 5×5×5 k-mesh): 31 s on 4 vCPUs (AMD EPYC)."]}}